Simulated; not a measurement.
{"material": "Im-3m W(110) on I4mm Pb₂ZrTiO₆(110) [perovskite (100)]", "family": "metals on semiconductors and insulators", "design": {"substrate": "Pb2ZrTiO6", "film": "W", "fit": 1}, "method": "One abrupt interface between two stoichiometric slabs in vacuum, at 0 K, with the film strained to the substrate. Indices are on the axes of each space group's standard setting. Each crystal was relaxed beforehand in r²SCAN+rVV10 in VASP. The learned potential PET-MAD ranked its faces and endings, and with D3 chose the arrangement, and but for magnetic metals and some other magnets set the film's thinning and inner displacements and each slab's far face, which DFT holds as they are. r²SCAN+rVV10 in our DFT code (PAW, 480 eV, dipole correction) relaxed up to 6 Å on each side of the interface, and the same atoms of each slab alone, for up to three pairs of endings. The values are those of the pair with the highest work of separation less the cost of its two cuts, which is the potential's less what the bare slabs gain in DFT. Band edges are those of the unstrained bulk crystals in HSE06, plus any spin–orbit shift, lined up by the atoms' potentials in each slab's middle, and followed to the interface along any field there. The spin–orbit shifts of Pb₂ZrTiO₆ are HSE06's own, on that build. They're how far the whole zone's edges move, against the mean potential, when the coupling is turned on.", "check_against_measurements": {"summary": "The barriers were compared with published measurements on 249 pairs, whatever face was measured and with a pair's two barriers related by its measured gap, and were 0.45 eV off for electrons and 0.53 for holes (root mean square), with the largest misses on wide gaps. Their differences between two substrates under one metal beat predicting none, though for electrons only narrowly without the gaps of over 5 eV, but those between two metals on one substrate didn't: they were 0.44 eV off against 0.38, though 70% of those measured at 0.2 eV or more had the right sign. The works were compared with those of 62 pairs, mostly from liquid drops on ceramics or glass and then raised by 28% (the median by which the solid metals' calculated surface energies exceed their liquids' measured surface tensions), and were 0.76 J/m² too high on average, most of all on nitrides, SiC and diamond, and their differences were worse than predicting none (1.04 against 0.54 J/m²). The dipole is unchecked. Where two metals' barriers were calculated to differ by 0.65 eV or more, the measured difference was typically a third of that, so a ranking of metals is the calculation's, and may not hold in real contacts. The 25 electron barriers that were calculated at 0.6 eV or less, with 1.5 eV or more for holes, were 0.5 eV too low on average. About a fifth of the library was added after this comparison: most of its magnets, ordered alloys and semimetals, every crystal of over 24 atoms, and those with Pr, Nd or a noble gas. Eleven electron barriers with those metals, seven of them Cr's, were then 0.77 eV off, or 0.43 without Cr on BN, which was 2.2 eV too low. Three more were stopped unfinished.", "properties": {"electron barrier": {"bar": "missed, with an error in a change of substrate of 0.63 eV, against a bar of 0.40 and 1.31 for predicting no change", "least_change_taken_as_resolved": "0.65 eV"}, "hole barrier": {"bar": "missed, with an error in a change of substrate of 0.80 eV, against a bar of 0.40 and 1.71 for predicting no change", "least_change_taken_as_resolved": "0.8 eV"}}, "failed": {"a barrier's change between two metals on one substrate": "an error of 0.44 eV, against a bar of 0.40 and 0.38 for predicting no change", "work of separation": "an error in a change of 1.04 J/m², against a bar of 0.45 and 0.54 for predicting no change"}}, "known_limit": "Against measurements of liquid metals on crystals with a gap, this method's works of separation did worse than predicting no change. They are those of ideal, clean faces, and can be many times the measured ones, above all on diamond, SiC and nitrides. Our DFT code often warns that a k-mesh, which is shifted off Γ, lacks the crystal's symmetry. For 107 bulk crystals with that warning, the HSE06 gaps were within 0.1 eV of VASP's. Its effect on the slabs is untested.", "warnings": ["Pb₂ZrTiO₆ is a small ordered cell, which stands for a crystal whose mixed atoms are usually disordered. Its gap and band edges may differ from a random one's by a few tenths of an eV.", "Nothing tests how far the two crystals would react in time, or whether this interface could be grown. Other faces, endings or oxygen contents can give very different values."], "caution": "Some of these results are doubtful; see the notes after them.", "substrate": {"formula": "Pb2ZrTiO6", "space_group": "I4mm", "lattice_lengths_A": [5.683, 5.683, 8.287], "face": "(110)", "cells_in_the_ending": 1, "outer_planes_before_relaxing": "ZrTiO₄, Pb₂O₂ at 2.0 Å", "on_the_relaxed_bare_face": "each element's outermost atom lies at a depth of 0.0 Å for O, 0.3 Å for Zr, 0.3 Å for Ti and 1.6 Å for Pb", "hse06_gap_eV": 3.11, "r2scan_rvv10_gap_without_spin_orbit_coupling_eV": 2.58, "spin_orbit_coupling_included": true, "bare_ionisation_energy_eV": 6.21, "bare_electron_affinity_eV": 3.1}, "film": {"formula": "W", "space_group": "Im-3m", "lattice_lengths_A": [3.159, 3.159, 3.159], "face": "(110)", "cells_in_the_ending": 1, "outer_planes_before_relaxing": "W, W at 2.2 Å", "note": "The lattice lengths are the unstrained crystal's, and the bare levels the strained film's.", "bare_work_function_eV": 4.84}, "fit": "9 cells of W(110) on 2 of Pb₂ZrTiO₆(110), with [1-12] along [1-10], in 66.6 Å² and 154 atoms; the film is strained by +3.9% and +1.0% in the plane and −1.7% along its normal", "values": {"electron_barrier_eV": 0.1, "hole_barrier_eV": 3.01, "work_of_separation_J_per_m2": 2.19, "shortest_distance_across_A": 2.0, "interface_dipole_eV": 1.64}, "standard_errors": {"electron_barrier_eV": 0.2, "hole_barrier_eV": 0.2, "interface_dipole_eV": 0.2}, "definitions": {"electron_barrier_eV": "The substrate's conduction edge less the Fermi level.", "hole_barrier_eV": "The Fermi level less the substrate's valence edge.", "work_of_separation_J_per_m2": "The energy to part the interface into two relaxed slabs, with the film still strained.", "shortest_distance_across_A": "The shortest distance between an atom of the substrate and one of the film.", "interface_dipole_eV": "How far joining raises the film's levels against the substrate's, from where a common vacuum level puts them.", "standard_errors": "Rough allowances for tied endings, a field in a slab, charge in r²SCAN's bands or a semimetal's gap on the k-mesh. They aren't statistical, and leave out the method's own error."}, "search": ["the learned potential PET-MAD, with D3's dispersion, relaxed 32 placings of 2 pairs of endings, and has a work of separation of 2.00 J/m² for this one", "Pb₂ZrTiO₆ ends, before relaxing and in one cell of its face, in ZrTiO₄, Pb₂O₂ at 2.0 Å", "Pb₂ZrTiO₆'s indices are on its ordered cell's axes, and its (110) is the (100) face of its parent perovskite"], "other_endings": ["in the same DFT with Pb₂ZrTiO₆ ending in Pb₂O₂, ZrTiO₄ at 2.1 Å, which ranks 0.73 J/m² behind: electron barrier 0.33 eV, hole barrier 2.78 eV, dipole +2.02 eV and work of separation 1.50 J/m², with a bare ionisation energy of 5.60 eV for Pb₂ZrTiO₆ and W–O nearest across (its joined cell's furthest atom, of O, moved 0.72 Å)"], "bonding": "shortest distance across 2.00 Å (W–O, the film's atom first); contacts within 1.17 times their covalent radii and 0.7 Å of both atoms' shortest: W–O 12.0 per nm² at 2.00–2.24 Å, W–Zr 1.5 per nm² at 2.67 Å, W–Ti 3.0 per nm² at 2.71–2.83 Å", "structure": {"cell_A": [[5.595, 5.769, 0.0], [-5.949, 5.769, 0.0], [0.0, 0.0, 44.8]], "symbols": "O Pb Pb O Zr Ti O O O O O Pb Pb O Zr Ti O O O O O Pb Pb O Zr Ti O O O O O Pb Pb O Zr Ti O O O O O Pb Pb O Zr Ti O O O O O Pb Pb O Zr Ti O O O O O Pb Pb O Zr Ti O O O O O Pb Pb O Zr Ti O O O O O Pb Pb O Zr Ti O O O O O Pb Pb O Zr Ti O O O O W W W W W W W W W W W W W W W W W W W W W W W W W W W W W W W W W W W W W W W W W W W W W W W W W W W W W W", "substrate_atoms": 100, "positions_from_the_learned_potential_A": [[-1.15, 7.33, 6.77], [-1.85, 9.63, 6.87], [1.29, 1.42, 6.8], [1.71, 3.7, 6.9], [-1.45, 6.9, 8.76], [1.47, 4.09, 8.72], [-2.52, 8.63, 8.82], [-0.03, 5.16, 8.66], [2.82, 5.53, 8.69], [0.63, 2.26, 8.86], [1.75, 3.92, 10.73], [-4.52, 7.1, 10.88], [-1.76, 9.86, 10.82], [-1.23, 6.88, 10.85], [1.51, 4.14, 12.81], [-1.45, 7.01, 12.81], [0.11, 5.5, 12.81], [-2.77, 8.28, 12.81], [0.28, 2.45, 12.81], [3.16, 5.42, 12.81], [-1.26, 6.82, 14.76], [-1.7, 10.05, 14.82], [-4.5, 7.16, 14.82], [1.72, 3.93, 14.88], [-1.47, 7.02, 16.83], [1.52, 4.12, 16.83], [-2.87, 8.38, 16.83], [0.2, 5.4, 16.83], [3.07, 5.33, 16.83], [0.36, 2.53, 16.83], [1.72, 3.93, 18.78], [-4.5, 7.16, 18.84], [-1.7, 10.05, 18.84], [-1.26, 6.82, 18.89], [1.53, 4.14, 20.85], [-1.45, 7.04, 20.81], [0.05, 5.42, 20.85], [-2.75, 8.33, 20.88], [0.28, 2.41, 20.84], [3.13, 5.46, 20.89], [-1.2, 6.79, 22.79], [-1.45, 10.17, 22.63], [-4.59, 7.12, 22.76], [1.48, 3.9, 22.92], [-1.68, 7.36, 24.74], [1.49, 4.07, 24.89], [-2.54, 9.14, 24.99], [-0.3, 4.79, 25.03], [2.4, 5.84, 25.02], [0.71, 2.23, 25.03], [-0.97, 1.56, 6.77], [-1.67, 3.86, 6.87], [1.12, 7.19, 6.8], [1.54, 9.47, 6.9], [4.32, 6.9, 8.76], [1.3, 9.86, 8.72], [-2.34, 2.86, 8.82], [-0.21, 10.93, 8.66], [-2.96, 5.53, 8.69], [0.45, 8.03, 8.86], [-4.03, 3.92, 10.73], [1.26, 7.1, 10.88], [-1.59, 4.09, 10.82], [-1.05, 1.11, 10.85], [1.33, 9.91, 12.81], [4.32, 7.01, 12.81], [-0.07, 11.27, 12.81], [3.0, 8.28, 12.81], [0.1, 8.22, 12.81], [-2.62, 5.42, 12.81], [4.51, 6.82, 14.76], [-1.53, 4.28, 14.82], [1.27, 7.16, 14.82], [1.54, 9.7, 14.88], [4.31, 7.02, 16.83], [1.34, 9.89, 16.83], [2.9, 8.38, 16.83], [0.03, 11.17, 16.83], [-2.7, 5.33, 16.83], [0.18, 8.3, 16.83], [1.54, 9.7, 18.78], [1.27, 7.16, 18.84], [-1.53, 4.28, 18.84], [4.51, 6.82, 18.89], [-4.2, 4.09, 20.85], [-1.3, 1.29, 20.81], [-0.1, 11.19, 20.92], [-2.57, 2.55, 20.85], [0.09, 8.22, 20.79], [-2.68, 5.48, 20.85], [-1.05, 1.05, 22.88], [-1.28, 4.39, 22.81], [1.32, 7.16, 23.05], [1.39, 9.65, 22.93], [4.29, 6.98, 25.06], [-4.09, 4.22, 24.87], [-2.65, 2.86, 25.04], [-0.18, 10.93, 25.06], [-3.0, 5.77, 24.9], [0.24, 7.95, 24.99], [0.09, 9.16, 38.03], [-0.18, 7.55, 35.93], [0.09, 9.16, 33.73], [-0.19, 7.55, 31.53], [0.09, 9.16, 29.32], [-0.01, 7.7, 27.1], [4.05, 5.31, 38.03], [-2.16, 9.48, 35.93], [4.06, 5.31, 33.73], [-2.17, 9.45, 31.54], [4.02, 5.2, 29.45], [-2.29, 9.33, 27.08], [-4.96, 6.59, 38.03], [0.36, 10.76, 35.93], [-4.96, 6.59, 33.73], [0.37, 10.76, 31.54], [-4.92, 6.59, 29.39], [0.14, 10.79, 27.11], [-2.44, 7.88, 38.03], [-2.71, 6.27, 35.93], [-2.43, 7.88, 33.73], [-2.69, 6.27, 31.54], [-2.45, 7.83, 29.26], [-2.84, 6.11, 27.08], [2.07, 7.23, 38.03], [1.8, 5.63, 35.93], [2.07, 7.23, 33.73], [1.79, 5.63, 31.54], [2.05, 7.25, 29.4], [1.95, 5.73, 27.13], [-1.0, 2.75, 38.03], [4.33, 6.91, 35.93], [-0.99, 2.75, 33.73], [4.33, 6.92, 31.56], [-0.95, 2.86, 29.44], [4.34, 6.91, 27.62], [1.53, 4.03, 38.03], [1.26, 2.42, 35.93], [1.53, 4.03, 33.73], [1.27, 2.42, 31.54], [1.53, 4.03, 29.3], [1.15, 2.34, 27.1], [-2.98, 4.67, 38.03], [2.35, 8.84, 35.93], [-2.98, 4.67, 33.73], [2.34, 8.84, 31.54], [-2.99, 4.66, 29.31], [-3.08, 3.04, 27.14], [-0.45, 5.95, 38.03], [-0.72, 4.35, 35.93], [-0.45, 5.95, 33.73], [-0.72, 4.37, 31.54], [-0.43, 5.99, 29.25], [-0.59, 4.55, 27.0]], "relaxed_positions_A": [[-1.15, 7.33, 6.77], [-1.85, 9.63, 6.87], [1.29, 1.42, 6.8], [1.71, 3.7, 6.9], [-1.45, 6.9, 8.76], [1.47, 4.09, 8.72], [-2.52, 8.63, 8.82], [-0.03, 5.16, 8.66], [2.82, 5.53, 8.69], [0.63, 2.26, 8.86], [1.75, 3.92, 10.73], [-4.52, 7.1, 10.88], [-1.76, 9.86, 10.82], [-1.23, 6.88, 10.85], [1.51, 4.14, 12.81], [-1.45, 7.01, 12.81], [0.11, 5.5, 12.81], [-2.77, 8.28, 12.81], [0.28, 2.45, 12.81], [3.16, 5.42, 12.81], [-1.26, 6.82, 14.76], [-1.7, 10.05, 14.82], [-4.5, 7.16, 14.82], [1.72, 3.93, 14.88], [-1.47, 7.02, 16.83], [1.52, 4.12, 16.83], [-2.87, 8.38, 16.83], [0.2, 5.4, 16.83], [3.07, 5.33, 16.83], [0.36, 2.53, 16.83], [1.72, 3.93, 18.78], [-4.5, 7.16, 18.84], [-1.7, 10.05, 18.84], [-1.26, 6.82, 18.89], [1.58, 4.18, 20.86], [-1.42, 7.07, 20.84], [0.04, 5.42, 20.87], [-2.84, 8.25, 20.82], [0.28, 2.44, 20.84], [3.16, 5.47, 20.81], [-1.38, 6.84, 22.78], [-1.22, 10.26, 23.08], [-4.38, 7.02, 22.43], [1.56, 3.88, 22.92], [-1.9, 7.4, 24.76], [1.55, 3.88, 24.81], [-2.44, 9.31, 25.08], [-0.4, 3.91, 25.11], [1.89, 5.63, 25.22], [1.32, 1.97, 25.12], [-0.97, 1.56, 6.77], [-1.67, 3.86, 6.87], [1.12, 7.19, 6.8], [1.54, 9.47, 6.9], [4.32, 6.9, 8.76], [1.3, 9.86, 8.72], [-2.34, 2.86, 8.82], [-0.21, 10.93, 8.66], [-2.96, 5.53, 8.69], [0.45, 8.03, 8.86], [-4.03, 3.92, 10.73], [1.26, 7.1, 10.88], [-1.59, 4.09, 10.82], [-1.05, 1.11, 10.85], [1.33, 9.91, 12.81], [4.32, 7.01, 12.81], [-0.07, 11.27, 12.81], [3.0, 8.28, 12.81], [0.1, 8.22, 12.81], [-2.62, 5.42, 12.81], [4.51, 6.82, 14.76], [-1.53, 4.28, 14.82], [1.27, 7.16, 14.82], [1.54, 9.7, 14.88], [4.31, 7.02, 16.83], [1.34, 9.89, 16.83], [2.9, 8.38, 16.83], [0.03, 11.17, 16.83], [-2.7, 5.33, 16.83], [0.18, 8.3, 16.83], [1.54, 9.7, 18.78], [1.27, 7.16, 18.84], [-1.53, 4.28, 18.84], [4.51, 6.82, 18.89], [-4.22, 4.04, 20.87], [-1.3, 1.24, 20.86], [-0.01, 11.28, 20.93], [-2.55, 2.56, 20.85], [0.04, 8.25, 20.73], [-2.68, 5.44, 20.83], [-1.08, 1.06, 22.94], [-1.33, 4.43, 22.66], [1.49, 7.08, 23.4], [1.41, 9.69, 22.94], [4.75, 7.61, 24.97], [-3.95, 4.22, 24.9], [-2.85, 2.61, 24.98], [0.0, 10.82, 25.03], [-2.73, 5.58, 24.97], [0.04, 7.64, 25.07], [0.16, 8.88, 38.07], [-0.1, 7.28, 35.97], [0.17, 8.88, 33.77], [-0.11, 7.28, 31.58], [0.16, 8.88, 29.38], [-0.06, 7.36, 27.15], [4.13, 5.04, 38.07], [-2.09, 9.2, 35.97], [4.13, 5.04, 33.77], [-2.09, 9.19, 31.58], [4.11, 5.0, 29.44], [-2.14, 9.23, 27.21], [-4.89, 6.32, 38.07], [0.44, 10.48, 35.97], [-4.88, 6.32, 33.77], [0.44, 10.48, 31.59], [-4.86, 6.3, 29.41], [0.35, 10.53, 27.22], [-2.36, 7.6, 38.07], [-2.63, 6.0, 35.97], [-2.36, 7.6, 33.77], [-2.62, 6.0, 31.58], [-2.35, 7.59, 29.36], [-2.63, 5.89, 27.16], [2.15, 6.96, 38.07], [1.88, 5.35, 35.97], [2.15, 6.96, 33.77], [1.87, 5.36, 31.58], [2.13, 6.99, 29.42], [1.9, 5.45, 27.21], [-0.92, 2.47, 38.07], [4.41, 6.64, 35.97], [-0.92, 2.47, 33.77], [4.41, 6.64, 31.59], [-0.9, 2.5, 29.42], [4.39, 6.63, 27.43], [1.6, 3.75, 38.07], [1.34, 2.15, 35.97], [1.61, 3.75, 33.77], [1.34, 2.15, 31.58], [1.61, 3.75, 29.39], [1.36, 2.06, 27.21], [-2.9, 4.39, 38.07], [2.42, 8.56, 35.97], [-2.9, 4.39, 33.77], [2.42, 8.57, 31.59], [-2.9, 4.39, 29.37], [-3.13, 2.77, 27.19], [-0.38, 5.68, 38.07], [-0.65, 4.07, 35.97], [-0.37, 5.68, 33.77], [-0.64, 4.09, 31.58], [-0.37, 5.68, 29.36], [-0.59, 4.05, 27.18]], "largest_force_eV_per_A": 0.068}, "notes_on_the_results": {"warnings": ["The Fermi level has reached r²SCAN's own conduction band, whose carriers hold it back, so the barriers are less sure. The edges are read just behind the relaxed atoms.", "The joined cell has rearranged, moving an atom of O in Pb₂ZrTiO₆ by 1.6 Å, and another search could end elsewhere.", "The crystals have begun to react or mix, and the values include that. These atoms have lost at least half of their shortest bonds to their own crystal, and are bonded to the other: 1 O of Pb₂ZrTiO₆ (from Zr to W) and 1 O of Pb₂ZrTiO₆ (from Ti to W).", "The comparison with measurements had no search of the whole zone, and took every spin–orbit shift from r²SCAN, so it doesn't test how the edges of Pb₂ZrTiO₆ are found here."]}, "run_times": ["structure search with the learned potential PET-MAD and D3 (154 atoms): 559 s on 16 vCPUs (AMD EPYC).", "r²SCAN+rVV10 potentials and edges of a bulk crystal in our DFT code (10 atoms): 7 s on 16 vCPUs (AMD EPYC).", "HSE06 band edges of a bulk crystal in our DFT code (10 atoms): 39 s on 16 vCPUs (Intel Xeon).", "r²SCAN+rVV10 relaxation of a slab in our DFT code, 5 runs (54 to 154 atoms): 46 to 645 s each on 16 vCPUs (AMD EPYC, Intel Xeon).", "r²SCAN+rVV10 single point of a slab in our DFT code, 5 runs (54 to 154 atoms): 56 to 288 s each on 16 vCPUs (AMD EPYC, Intel Xeon).", "HSE06 band edges of Pb₂ZrTiO₆, at listed points and over the zone, in our DFT code (10 atoms): 21 s on 16 vCPUs (AMD EPYC).", "HSE06 band edges of Pb₂ZrTiO₆ over the zone, without and with spin–orbit coupling, each started from r²SCAN, in our DFT code (10 atoms): 351 s on 16 vCPUs (Intel Xeon)."]}